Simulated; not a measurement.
{"formula": "GdBiO4", "space_group": "P2_1/c", "property": "magnetic ordering temperature, exchange couplings and magnons", "method": {"name": "r²SCAN fit to collinear orders' energies, with a classical Monte Carlo", "program": "The DFT code and UppASD 6.0.2", "known_error": "Our tests had too few crystals with such spins to give its error."}, "notes": ["These values belong to the calculated collinear order, which may well not be the real one, and another order would have others.", "The couplings are from the energies of collinear orders, with the relaxed crystal held. 24 runs were made, in cells of up to 48 atoms. The k-meshes have 16 to 32 points.", "The model leaves out anisotropy, which can hold a collinear order against a small gain.", "The Curie–Weiss temperature is much rougher than an ordering temperature, and can have the wrong sign where couplings compete.", "A coupling's neighbours are the number of such pairs that an atom of its first site has, on average.", "With the same couplings, quantum spins S would have mean-field and Curie–Weiss temperatures (S + 1)/S times as large as these classical ones.", "The model leaves out the spins' dipolar energy, which matters where they order at a few kelvin.", "The values leave out spin–orbit coupling.", "The remaining notes are on the crystal's structure and ground state.", "The gap in r²SCAN is typically 20 to 30% too narrow, by our tests.", "r²SCAN can choose the wrong magnetic order, or give one to a crystal that really has none."], "caution": "Some of these results are doubtful; see the notes after them.", "values": {"neel_temperature_K": null, "mean_field_temperature_K": null, "curie_weiss_temperature_K": -4.6, "model_keeps_the_order": false, "magnon_bandwidth_meV": null, "mean_spins_with_what_they_induce_μB": {"Gd": 7.0}, "chief_couplings": [{"pair": "Gd–Gd", "distance_Å": 3.85, "neighbours": 1, "spins": "opposed", "J_meV": -0.34}, {"pair": "Gd–Gd", "distance_Å": 3.89, "neighbours": 2, "spins": "opposed", "J_meV": -0.23}, {"pair": "Gd–Gd", "distance_Å": 3.95, "neighbours": 2, "spins": "parallel", "J_meV": -0.1}, {"pair": "Gd–Gd", "distance_Å": 5.5, "neighbours": 2, "spins": "parallel", "J_meV": -0.01}, {"pair": "Gd–Gd", "distance_Å": 6.27, "neighbours": 1, "spins": "opposed", "J_meV": -0.01}, {"pair": "Gd–Gd", "distance_Å": 6.45, "neighbours": 1, "spins": "opposed", "J_meV": -0.03}, {"pair": "Gd–Gd", "distance_Å": 6.57, "neighbours": 2, "spins": "opposed", "J_meV": -0.03}, {"pair": "Gd–Gd", "distance_Å": 6.87, "neighbours": 2, "spins": "parallel", "J_meV": -0.03}, {"pair": "Gd–Gd", "distance_Å": 7.78, "neighbours": 2, "spins": "parallel", "J_meV": -0.01}]}, "structure": {"cell": {"a": 7.776, "b": 5.505, "c": 7.778, "beta": 96.8}, "sites": [["Gd", "4e", 0.1356, 0.2311, 0.3881], ["Bi", "4e", 0.3392, 0.7276, 0.182], ["O", "4e", 0.1109, 0.5083, 0.1664], ["O", "4e", 0.1625, 0.0006, 0.115], ["O", "4e", 0.3301, 0.6007, 0.9272], ["O", "4e", 0.4214, 0.0987, 0.8188]], "relaxed_in": "r²SCAN", "starting_structure": "a guess, made by putting other elements into another crystal's structure, and relaxing or resizing it with learned potentials"}, "ground_state": {"method": "r²SCAN", "program": "dft", "energy_above_hull_meV_per_atom": 0, "magnetic_order": "antiferromagnetic", "kind_of_order_is_decided_in_this_method": false}, "notes_on_the_results": {"notes": ["They are fitted to E = −Σ J e·e over pairs of unit vectors, so a positive J favours parallel spins. There are 14 couplings, out to 7.8 Å, which take in those of longer bonds. Of the couplings, 5 are too small to tell from none, and taken as none. The fit has no separate term for one bond within that reach. The fit misses the energies by 0.00 meV per spin, where those energies span 0.93 meV per spin.", "All of one atom's couplings add up to: Gd +0.59 meV. In such a sum each counts as positive where it favours this order. In the model, parallel spins lie 0.89 meV per spin above this order, with the structure held.", "Cooled in UppASD, the model ends in a spiral or canted state, 0.03 meV per spin below this order. That gain is 10.1% of the cooled state's energy. In that state the Gd–Gd pairs at 6.45 Å that are opposed in this order have a mean cosine of +0.96, and the Gd–Gd pairs at 6.87 Å that are parallel in this order have a mean cosine of −0.98.", "In a classical Monte Carlo (UppASD) the cooled state orders at 0.87 K, against 2.5 K in mean field. Since that state isn't the collinear order that was calculated, neither of its temperatures is given as a value. In one direction the order has next to no stiffness, so the Monte Carlo's figure depends much on the shape of the sample that was simulated, and isn't given as a value.", "The remaining notes are on the crystal's structure and ground state.", "An estimate puts this formula's other structure higher. It rests on a stored DFT result in the DFT code's r²SCAN+rVV10, shifted by a fit to the scale of the DFT code's r²SCAN. Only the shift depends on a structure that a learned potential relaxed.", "The magnetic order is undecided, since the lowest states are too close to rank with confidence."]}, "run_times": {"this_property": ["r²SCAN single point, 3 runs (24 atoms, 32 k-points, spin-polarised): 24 to 36 s each on 4 vCPUs (AMD EPYC), summing to 94 s.", "r²SCAN single point, 21 runs (spin-polarised): from 8 s (24 atoms, 32 k-points) to 37 s (48 atoms, 16 k-points) on 16 vCPUs, summing to 6.8 min.", "UppASD, classical Heisenberg Monte Carlo temperature scan with the model's ground state (4 spins and 30 couplings per cell, supercells of some thousands of spins): 2.3 min on 16 vCPUs (AMD EPYC).", "Together these used 2.5 vCPU-hours."]}}